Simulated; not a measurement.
{"formula": "AgPt2S3", "space_group": "P-3m1", "property": "orbital make-up of the electronic states", "method": {"name": "r²SCAN, with Löwdin's projections of the states", "program": "our DFT code", "known_error": "In our tests on 61 crystals, our DFT code and VASP agreed within 0.05 eV on a centre and 1 point on a share nine times in ten, but another choice of orbitals often changes a share by 10 to 60% of itself, and typically moves a centre by 0.1 eV, or by 0.3 for an early metal's d and 0.7 for a metal's p."}, "notes": ["Our DFT code projects the states on free atoms' orbitals, made orthogonal by Löwdin's method, and our own script averages over energy, so counts and shares are approximate.", "A shell's centre is the mean energy of the middle 80% of its filled states, over all its element's atoms, and its marks are the means around their 10% and 90% points. Its count includes its share of the bonds, so a formally empty shell has one too.", "Energies are from the valence-band top, and states are counted down to −12 eV, or −17 for S 3p. A shell may have gaps between its marks, so its centre is a mean and needn't be a level. Weight in a distant band can pull a mark far out, and the centre too.", "The shares of the highest filled and the lowest empty state are means over any states that are degenerate with them. Those within 0.3 eV can differ, since a flatter band nearby can outweigh that state.", "The rest of the states lies in shells that aren't named, such as most elements' outer s, or in no orbital, as between the atoms. Most metals' empty p shells aren't projected on, so their neighbours' counts and shares take in part of that weight.", "These states are calculated without spin–orbit coupling, which would split Pt 5d.", "The remaining notes are on the crystal's structure and ground state.", "r²SCAN puts Cu's and Ag's filled d levels too high, so such a compound's gap is typically 0.6 to 1.1 eV too narrow, and can close."], "structure": {"cell": {"a": 7.096, "c": 5.154}, "sites": [["Ag", "2d", "1/3", "2/3", 0.3771], ["Pt", "1a", 0, 0, 0], ["Pt", "3e", 0.5, 0, 0], ["S", "6i", 0.1727, 0.8273, 0.7713]], "relaxed_in": "r²SCAN", "starting_structure": "a guess, made by putting other elements into a structure that a learned potential had relaxed, and scaling its cell"}, "values": {"filled_shells": {"Ag 4d": {"electrons_per_atom": 9.9, "centre_eV": -3.29, "lower_mark_eV": -4.5, "upper_mark_eV": -2.0}, "Pt 5d": {"electrons_per_atom": 8.5, "centre_eV": -3.15, "lower_mark_eV": -5.9, "upper_mark_eV": -0.9}, "S 3p": {"electrons_per_atom": 4.5, "centre_eV": -3.62, "lower_mark_eV": -6.3, "upper_mark_eV": -0.7}}, "shares_within_0.3_eV_of_the_valence_band_top_percent": {"Pt 5d": 41, "S 3p": 38, "Ag 4d": 12, "the rest": 9}, "shares_within_0.3_eV_of_the_conduction_band_bottom_percent": {"S 3p": 36, "Pt 5d": 34, "Ag 4d": 2, "the rest": 28}, "shares_of_the_highest_filled_state_percent": {"S 3p": 46, "Pt 5d": 31, "Ag 4d": 19, "the rest": 5}, "shares_of_the_lowest_empty_state_percent": {"Pt 5d": 38, "S 3p": 36, "Ag 4d": 1, "the rest": 26}}, "ground_state": {"method": "r²SCAN", "program": "our DFT code", "energy_above_hull_meV_per_atom": 0, "magnetic_order": "none"}, "run_times": {"this_property": ["Our DFT code, r²SCAN single point with density of states (12 atoms, 150 k-points, 891-point k-mesh for the density of states): 14 s on 16 vCPUs (AMD EPYC)."]}}